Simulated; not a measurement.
{"formula": "ZrNi6Ga", "space_group": "P4/mmm", "property": "magnetic ground state among collinear orders", "method": {"name": "r²SCAN", "program": "dft", "known_error": "On metals of V to Ni other than oxides and halides in our tests, it told rightly whether a magnet has a net moment or is an antiferromagnet in 82 of 96, made strong magnets' net moments 14% too large on average, and gave moments to 13 of 22 that have no magnetic order. Its competing phases and elements may have used any of our builds. Put on one zero, their energies agreed within 0.13 meV per atom in nine of ten, but about one magnetic run in fifty ended in another state."}, "notes": ["The moments are spins alone, and a site's is that within a sphere whose radius is about 0.4 of its atom's shortest bond.", "A label such as Ni1 counts that element's sites, in the structure's order.", "Moments that are too large can reverse the polarisation's sign, as they do in iron.", "In our tests r²SCAN made most magnetic metals' net moments too large, a few by over half. A weak moment can be several times too large, and even a large one may not be real."], "caution": "Some of these results are doubtful; see the notes after them.", "structure": {"cell": {"a": 3.673, "c": 7.071}, "sites": [["Zr", "1a", 0, 0, 0], ["Ni", "1c", 0.5, 0.5, 0], ["Ni", "1d", 0.5, 0.5, 0.5], ["Ni", "4i", 0, 0.5, 0.2654], ["Ga", "1b", 0, 0, 0.5]], "relaxed_in": "r²SCAN", "starting_structure": "a guess, made by putting other elements into another crystal's structure, and relaxing or resizing it with learned potentials"}, "values": {"magnetic_order": "ferromagnetic", "kind_of_order_is_decided_in_this_method": true, "net_moment_μB_per_formula_unit": 0.46, "magnetisation_T": 0.057, "site_moments_μB": {"Ni1": 0.03, "Ni2": 0.23, "Ni3": 0.09}, "spin_polarisation_at_fermi_level_percent": -72, "list_of_orders": [{"order": "parallel spins", "energy_meV_per_magnetic_atom": 0}, {"order": "spins opposed in all of the Ni2–Ni2 pairs at 7.07 Å", "energy_meV_per_magnetic_atom": 5.7}, {"order": "no moments", "energy_meV_per_magnetic_atom": 8.4}]}, "ground_state": {"method": "r²SCAN", "program": "dft", "energy_above_hull_meV_per_atom": 8}, "notes_on_the_results": {"notes": ["By their coarse meshes of k-points, the list's energies can be several meV off.", "The polarisation is averaged over about 0.1 eV, and is negative since it favours the minority spin.", "DFT often gives a metal weak moments that the real one lacks, so this one's may not be real.", "This is the lowest state found from seven collinear starts. The list's distances and energies, per magnetic atom, are from rougher runs with fewer k-points, on the structure relaxed from parallel spins. With the full k-points, and relaxed only where that promised a gain, the best other state lies 5.1 meV per magnetic atom higher. The atoms that count as magnetic here are 1/6 of the Ni."]}}